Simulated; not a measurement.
{"reaction": "TiI4 + SiH2Cl2 → TiHI3 + SiHCl2I", "what": "Exchange of ligands in the gas: I on Ti changes places with H on the Si of SiH2Cl2.", "about": "One reaction of two uncharged molecules in the gas. The first is a precursor for atomic layer or chemical vapour deposition, a fragment of one or the product of its earlier exchanges, and the other a co-reactant, etchant, by-product or radical that it may meet. Such reactions run where doses overlap, and are only analogues of those on a surface. The reaction was listed by rule, so the same pair may react faster in another way, and its molecules may never have been made. Each is taken as a monomer, though some, such as BH3 and many of Al's, dimerise. Formulas show which atoms are joined, and no multiple bonds.", "method": {"program": "PySCF 2.15.1, in Gaussian basis sets with density fitting. Elements beyond Kr have scalar-relativistic core potentials, and lighter ones no relativity.", "search": "The learned potential OrbMol-v2 searched each molecule's shapes, conformers and spins. It sought the path from random guesses with the bonds half made, and by drawing the free molecules together, and followed each saddle down on both sides. Isomers of one complex are taken to interconvert freely.", "structures": "The lowest few forms of each molecule and the lowest path's saddles were relaxed in ωB97X-D3(BJ), in def2-TZVP with def2-SVP on C and H. So were that path's intermediates, and the reactants' complex and the deepest one where the potential binds them by over 34 kJ/mol, in one whole spin. That functional also gave the harmonic vibrations (by finite differences), the dipoles, the Mayer bond orders and the Hirshfeld charges, whose free atoms are spherical, spin-restricted Hartree–Fock ones.", "energies": "Single points on those structures in def2-TZVPD, with no counterpoise correction. ωB97M-V is the main method, and each molecule has the spin that is lowest in it. Open shells are unrestricted, and so is a singlet saddle, pair's complex or molecule with a partly filled d shell, where ωB97X-D3(BJ) finds that lower. Those states were tested for stability only in that functional, from which the others start. The d⁰ molecules of Cr, Ru and Os were tested too, unless a doubt says otherwise, but are taken as open shells only where all four functionals prefer that by 8 kJ/mol or more, since exact exchange favours it. Other singlet molecules are restricted and untested. r²SCAN has no exact exchange, and usually puts barriers too low. Spin–orbit coupling is left out, but for the levels of free O, OH and halogen atoms, which are from separate first-order PBE0 runs in our DFT code.", "CCSD(T)": "On restricted Hartree–Fock orbitals with a frozen core, in def2-TZVPP, plus MP2's change on going to def2-QZVPP. It isn't extrapolated to a complete basis. Transition metals' outer s and p shells, and the d shells of Ga to Br and In to I, are correlated in these valence bases with no counterpoise correction, which overbinds their saddles and complexes (by up to 26 kJ/mol, or 39%, in a few tests in MP2).", "thermal_terms": "Ideal gases at 1 bar, of rigid rotors with unscaled harmonic vibrations, each in one conformer. The entropy of modes under about 100 cm⁻¹ is damped by Grimme's formula. All the methods share these terms.", "rates": "Transition-state theory from the free reactants over each saddle, with Eckart's tunnelling. That is in series with their meeting, as hard spheres 5 Å across, and with the products' parting, by detailed balance with such a meeting (or for a single product, with its falling apart at kT/h). They're forward rates, in the limit of high pressure, with any complex in a steady state. An error of 10 kJ/mol changes one eightfold at 300 °C. The shared entropies' error can be tenfold too, and isn't in the spread."}, "known_errors": ["Against measurements on small molecules, ωB97M-V missed three of our five marks. Its reaction enthalpies are off by 7 kJ/mol on average (8%) in 27 cases with no transition metal, which passed, and by 20 (24%) in 14 with one, which missed. Its 16 rates of abstraction are off threefold on average, which passed. Its 12 other rates are off twentyfold, and their changes between like cases by 106%, which missed. The worst are its only two of transition metals: Ti(NMe2)4 with NH3 is ten million times too slow, for no known reason, and Fe(CO)4 with H2, which changes spin, 20,000 times too fast. Its 20 activation energies are off by 7 kJ/mol (42%), which missed. In that order CCSD(T), which lacks that Ti case, is off by 6%, 16%, elevenfold, eightfold and 21%. Four more cases have no calculated rate. Nearly all the rates are of silanes and germanes, and none is of Mo, W, Ru, Rh or Ir, nor of an exchange between centres, a silylation, an addition to an oxo or a transfer of O.", "In 47 random cases with a rate, most of them small, a separate search from other random starts gave one over ten times higher in 1 (2%), by 300,000 times, and over ten times lower in 2.", "DFT refines only the potential's lowest saddle for a stage, unless that fails. "], "molecules": {"TiI4": {"spin": "singlet", "reacting_bonds": ["Ti–I 2.49 Å, order 1.33"], "dipole_D": 0.0, "symmetry_number": 12}, "SiH2Cl2": {"spin": "singlet", "reacting_bonds": ["Si–H 1.47 Å, order 0.94"], "charges_e": ["Si +0.35"], "dipole_D": 1.23, "symmetry_number": 2}, "TiHI3": {"spin": "singlet", "reacting_bonds": ["Ti–H 1.65 Å, order 0.97"], "dipole_D": 0.35, "symmetry_number": 3}, "SiHCl2I": {"spin": "singlet", "reacting_bonds": ["Si–I 2.40 Å, order 1.21"], "charges_e": ["Si +0.30"], "dipole_D": 0.76, "symmetry_number": 1}}, "reaction_enthalpy_at_298_K_kJ_mol": {"ωB97M-V": 80.3, "PBE0-D3(BJ)": 97.1, "r²SCAN-D4": 104.7, "CCSD(T)": 106.2, "range": "25.9 kJ/mol, 27% of their mean size", "signs": "agree"}, "of_which_zero_point_kJ_mol": -4.8, "reaction_entropy_at_298_K_J_mol_K": 31.3, "ωB97M-V_reaction_free_energy_at_1_bar_kJ_mol": {"100 °C": 68.1, "200 °C": 64.1, "300 °C": 59.9, "400 °C": 55.6}, "paths": [{"whole_spin": "singlet", "tries": 192, "path": "The lowest found. A lower one may exist.", "stages": [{"saddle_between": "the reactants' complex and the products' complex, by descents in DFT", "imaginary_mode_cm-1": "62i", "enthalpy_over_the_free_reactants_at_298_K_kJ_mol": {"ωB97M-V": 111.9, "PBE0-D3(BJ)": 91.9, "r²SCAN-D4": 107.5, "CCSD(T)": 107.5, "range": "20.0 kJ/mol, 19% of their mean size", "signs": "agree"}, "of_which_zero_point_kJ_mol": 1.9, "entropy_at_298_K_J_mol_K": -168.0, "parting": ["Ti–I 2.65 Å, order 0.85", "Si–H 1.59 Å, order 0.49"], "forming": ["Ti–H 1.80 Å, order 0.39", "Si–I 2.65 Å, order 0.68"], "other_bonds_between_the_two": ["Ti–Si 3.16 Å, order 0.20"], "charge_on_the_first_reactants_atoms_e": 0.14, "structure_Å": "Ti 0.00 0.00 0.00; I 0.96 1.58 1.68; I -2.35 -1.09 0.53; I 1.19 -2.19 0.38; I 0.51 0.63 -2.35; Cl -4.84 1.13 0.17; Si -2.78 1.49 0.14; H -1.23 1.30 -0.17; H -2.53 2.14 1.44; Cl -2.74 2.73 -1.51"}]}], "rates": {"°C": [100, 200, 300, 400], "log10_rate_constant_cm3_per_molecule_and_s": {"ωB97M-V": [-30.9, -27.5, -25.2, -23.6], "PBE0-D3(BJ)": [-28.1, -25.3, -23.4, -22.1], "r²SCAN-D4": [-30.3, -27.0, -24.8, -23.3], "CCSD(T)": [-30.3, -27.0, -24.8, -23.3], "range": [2.8, 2.2, 1.8, 1.5]}, "ωB97M-V_log10_chance_per_collision": [-21.3, -17.9, -15.7, -14.1], "ωB97M-V_limited_at_300_°C_by": "a saddle", "ωB97M-V_tunnelling_factor_at_the_highest_saddle": [1.0, 1.0, 1.0, 1.0]}, "notes_on_the_results": {"doubts": ["TiI4 didn't converge in PW6B95-D3(BJ)."]}, "run_times": ["search over shapes, conformers and spins, with the learned potential OrbMol-v2, 4 runs (5 atoms): 13 to 17 s each on 4 vCPUs (AMD EPYC, Intel Xeon).", "ωB97X-D3(BJ) relaxations and vibrations, and single points in four functionals, in PySCF, 3 runs (5 atoms): 113 to 1,523 s each on 8 vCPUs (AMD EPYC, Intel Xeon).", "ωB97X-D3(BJ) relaxations and vibrations, and single points in four functionals, in PySCF (5 atoms): 66 s on 4 vCPUs (AMD EPYC).", "search for a reaction's path, with the learned potential OrbMol-v2, 2 runs (10 atoms): 208 to 313 s each on 16 vCPUs (AMD EPYC).", "ωB97X-D3(BJ) saddle search and vibrations, and single points in four functionals, in PySCF (10 atoms): 4,796 s on 16 vCPUs (Intel Xeon).", "CCSD(T) in a triple-zeta basis, and MP2 in that and a quadruple-zeta one, in PySCF (10 atoms): 10,404 s on 32 vCPUs (Intel Xeon).", "CCSD(T) in a triple-zeta basis, and MP2 in that and a quadruple-zeta one, in PySCF, 2 runs (5 atoms): 695 to 2,501 s each on 16 vCPUs (AMD EPYC, Intel Xeon).", "CCSD(T) in a triple-zeta basis, and MP2 in that and a quadruple-zeta one, in PySCF (5 atoms): 63 s on 4 vCPUs (AMD EPYC).", "CCSD(T) in a triple-zeta basis, and MP2 in that and a quadruple-zeta one, in PySCF (5 atoms): 155 s on 8 vCPUs (AMD EPYC)."]}